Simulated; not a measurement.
{"formula": "In3Ga", "space_group": "P4/mmm", "property": "plasma frequency and Fermi velocity", "method": {"name": "r²SCAN", "program": "The DFT code and BoltzTraP2 26.3.1", "known_error": "In our tests on 28 metals, its plasma frequencies missed the measured ones by 13% in the median and were mostly too high, most of all in the magnets Fe and FeSn, at 1.7 and 2.6 times the measured."}, "notes": ["BoltzTraP2 interpolated the bands from 1280 irreducible k-points. The sums over the Fermi surface are at 300 K, without spin–orbit coupling. The plasma frequency is Drude's, unscreened. All electrons are taken to have one mean free path λ, which isn't calculated. Correlations that make electrons heavier are left out."], "caution": "The crystal's structure or ground state is in some doubt; see the notes after the results.", "structure": {"cell": {"a": 3.191, "c": 9.528}, "sites": [["In", "1a", 0, 0, 0], ["In", "2h", 0.5, 0.5, 0.2699], ["Ga", "1b", 0, 0, 0.5]], "relaxed_in": "r²SCAN", "starting_structure": "a guess, made by putting other elements into another crystal's structure, and relaxing or resizing it with learned potentials"}, "values": {"plasma_frequency_eV": 10.25, "rms_fermi_velocity_1e5_m_per_s": 15.5, "resistivity_times_mean_free_path_1e-16_ohm_m2": 7.5, "lowest_plasma_frequency_eV": 10.18, "highest_plasma_frequency_eV": 10.39, "resistivity_times_mean_free_path_along_best_axis_1e-16_ohm_m2": 7.45, "resistivity_times_mean_free_path_along_worst_axis_1e-16_ohm_m2": 7.53}, "ground_state": {"method": "r²SCAN", "program": "dft", "energy_above_hull_meV_per_atom": 72, "magnetic_order": "none"}, "notes_on_the_results": {"notes": ["The plasma frequency is 10.18 eV in the ab plane and 10.39 along c, with a root mean square of 10.25. On their own k-mesh, these sums have 0.41 states per eV and atom at the Fermi level.", "The resistivity times λ is 7.53 × 10⁻¹⁶ Ω m² in the ab plane and 7.45 along c, with a harmonic mean of 7.50.", "The remaining notes are on the crystal's structure and ground state.", "Started from a learned potential's guess instead, DFT relaxes the crystal into another form, with space group P4/mmm and 24.19 Å³ per atom, which is 4 meV per atom lower."]}, "run_times": {"this_property": ["r²SCAN single point with band energies, 6 runs (4 atoms, 432 k-points): from 8 s (bands at 84 k-points) to 16 s (bands at 484 k-points) on 4 vCPUs (AMD EPYC), summing to 74 s.", "r²SCAN single point with band energies (4 atoms, 432 k-points, bands at 1,280 k-points): 9 s on 16 vCPUs (AMD EPYC).", "BoltzTraP2, band interpolation and Boltzmann transport, 4 runs (4 atoms, 6 bands): from 10 s (84 irreducible k-points) to 25 s (1,280 irreducible k-points) on 4 vCPUs (AMD EPYC), summing to 59 s.", "Together these used 11 vCPU-minutes."]}}